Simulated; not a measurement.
{"property": "cleavage with guests", "host": "Ru", "host_structure": "hcp", "plane": "(0 0 0 1)", "guest": "N between sites", "coverage": "3.95 per nm², which is 1 in 4 of the plane's own cells", "series": ["The cleavage of hcp Ru on (0 0 0 1), with guests between sites, 1 in 4 cells", "The cleavage of hcp Ru on (0 0 0 1), with N between sites"], "definition": "The guests lie in an ordered sheet at the cut. The work of separation is the energy to part the crystal at a cut, per unit area, and so is the sum of the two new faces' energies. The rigid one moves the two sides apart with no atom relaxed, and the traction is its slope with the opening. The relaxed work's change for each guest is the guest's energy on the new face less that in the crystal, which is the segregation energy in Rice and Wang's theory of embrittlement. A negative one weakens the crystal. The number of guests is fixed, as in a fast fracture, and every cell is neutral. The relaxed work takes them from their lowest form in the crystal to their lowest on a face, and the rigid one parts the crystal as it has relaxed around them. The rigid values are those of one cut. The cut one layer further along, or one that leaves the guests on the other half, can be weaker. Other defects of the same atoms in the crystal, such as a guest on a host atom's site, with that atom pushed out, weren't searched, and may be lower. The z axis is the plane's normal, so a slab's upper face is (0 0 0 1).", "method": "r²SCAN in VASP 6.6.1 (a patched build), on 32 sites that are 17.0 Å thick, in a cell of 5.41 × 5.41 Å at 60°, with about 12.5 Å of vacuum once they're apart. The learned potential PET-MAD ranked the plane's cuts, of which r²SCAN's lowest was taken, and searched the clean faces for a reconstruction in this cell. It then relaxed the guest from a grid over the faces and from just under them, and from the crystal's empty spheres near the cut, in 138 relaxations. r²SCAN relaxed the lowest forms, and every value and structure here is DFT's. In the crystal the plane's lattice and the cell's lean were held, and its height relaxed on the coarser mesh, so the traction at no opening isn't quite zero. Moments were tried with the guest in the crystal and on a face. In the guest's relaxations, the host's own atoms were given moments only on a face whose clean form has some. Proposed forms in which a layer peels off, or a whole dense plane of a clean face slides onto other sites, were left out, since in a metastable crystal they begin another phase. The slab's middle, with 8 of its atoms, was held as in the crystal. The rest was relaxed on 25 k-points, and the energy is on 75 k-points, with Methfessel–Paxton smearing of 0.16 eV and, where its faces differ, a dipole correction. A relaxation had that only if the slab has a gap and its two vacuum levels differ by over 1 eV. The closed cell has the same points in the plane, and its cut was opened by lengthening its third vector, with fewer points along that as it opens, which can move the curve's tail by up to 3% of the work. All values are from plane waves to 600 eV and the PAW datasets Ru_sv_GW and N_GW_new. Stresses were corrected for the basis's Pulay stress. Moments, parallel on each face, were tried on any d elements among the atoms that lose bonds. A magnetic state is given if it's over 4 meV lower, so where moments are just setting in, a traction can be too high by a few per cent of the peak. PBEsol, RPBE and r²SCAN+rVV10 repeated the key energies, and the traction at r²SCAN's peak, as single points on its structures, strained to their own lattices, but for r²SCAN+rVV10, which is on r²SCAN's. The other functionals had the starting moments of r²SCAN's magnetic states, and tried no others. Bader's charges are from critic2. Neighbours are listed out to 3.22 Å, or to 1.22 times the nearest one's distance if that is more, and gaps are those on the k-mesh. There is no spin–orbit coupling, zero-point motion or temperature.", "known_errors": "Values of this sort haven't been checked against measurements. In a few tests, a finer k-mesh, a thicker slab or single points in a second code, our DFT code, moved a guest's change in the relaxed work by about 0.01 eV, or under 1% of its cell's work. A harder search of 9 random cases moved none by over 0.01 eV. Those forms are included, but a face, or a guest on a site, may have a lower one too. The changes in the rigid work and the traction depend far more on the guest's form, and on how it lies to the cut: with N in AlN, two equally low forms give the first as 0.0 and −1.0 eV. ", "change_in_the_relaxed_work_eV_per_guest": {"r2SCAN": -2.97, "PBEsol": -2.92, "RPBE": -2.92, "r2SCAN+rVV10": -2.92}, "agreement_on_that_change": "The methods agree on the sign. They span 0.05 eV, or 2% of their mean size.", "change_in_the_relaxed_work_percent": {"r2SCAN": -32.7, "PBEsol": -30.4, "RPBE": -37.1, "r2SCAN+rVV10": -28.3}, "change_in_the_rigid_work_eV_per_guest": {"r2SCAN": -1.93, "PBEsol": -1.89, "RPBE": -1.94, "r2SCAN+rVV10": -1.9}, "change_in_the_peak_traction_percent": {"r2SCAN": -7.3, "PBEsol": -4.4, "RPBE": -6.9, "r2SCAN+rVV10": -6.7}, "agreement_on_the_traction's_change": "The methods agree on the sign. They span 2.9 percentage points, or 46% of their mean size.", "relaxed_work_of_separation_J_per_m2": {"with_guests": {"r2SCAN": 3.86, "PBEsol": 4.26, "RPBE": 3.06, "r2SCAN+rVV10": 4.68}, "clean": {"r2SCAN": 5.74, "PBEsol": 6.12, "RPBE": 4.87, "r2SCAN+rVV10": 6.53}}, "peak_traction_GPa": {"with_guests": {"r2SCAN": 36.7, "PBEsol": 40.2, "RPBE": 32.5, "r2SCAN+rVV10": 39.2}, "clean": {"r2SCAN": 39.6, "PBEsol": 42.1, "RPBE": 34.9, "r2SCAN+rVV10": 42.0}}, "cut": {"bonds_broken_in_the_cell": "12 Ru–Ru of 2.64 Å", "outermost_atoms": "4 Ru on both faces", "gap_between_its_atomic_planes_ang": 2.13}, "perfect_crystal_r2SCAN": {"space_group": "P6_3/mmc (194)", "conventional_cell_to_which_the_indices_refer": {"a_ang": 2.704, "c_ang": 4.26, "gamma": 120.0}, "atoms": [{"element": "Ru", "neighbours_ang": "6 Ru at 2.641, 6 Ru at 2.704", "bader_charge_e": 0.0}]}, "guest_in_the_crystal_r2SCAN": {"distance_from_the_cut's_middle_ang": 0.0, "neighbours_ang": "6 Ru at 2.026", "bader_charge_e": -1.16, "expansion_along_the_normal_on_the_coarser_mesh_ang": 0.14, "that_on_the_finer_mesh_estimated_from_its_remaining_stress_ang": 0.18, "starts_on_the_coarser_mesh": [{"start": "one of the search's", "ended": "as the one given"}, {"start": "one of the search's", "energy_eV": 0.14, "distance_from_the_cut's_middle_ang": 0.28, "neighbours_ang": "1 Ru at 1.853, 3 Ru at 1.892, 1 Ru at 3.030, 6 Ru at 3.076, 3 Ru at 3.210"}, {"start": "a shake of the best", "energy_eV": 0.0}], "structure": {"cell_ang": [[5.408, 0.0, 0.0], [2.704, 4.684, 0.0], [0.0, 0.0, 17.185]], "atoms_ang": ["Ru -1.363 -0.673 1.150", "Ru -1.363 0.780 3.318", "Ru -1.363 -0.784 5.406", "Ru -1.363 0.780 7.531", "Ru -1.363 -0.781 9.658", "Ru -1.363 0.780 11.781", "Ru -1.363 -0.775 13.901", "Ru -1.363 0.780 16.041", "Ru -0.105 1.507 1.150", "Ru -0.016 3.125 3.287", "Ru -0.009 1.562 5.406", "Ru -0.011 3.122 7.531", "Ru -0.011 1.561 9.658", "Ru -0.009 3.121 11.782", "Ru -0.016 1.558 13.901", "Ru -0.105 3.176 16.039", "Ru 1.341 -0.781 1.148", "Ru 1.341 0.774 3.287", "Ru 1.341 -0.781 5.407", "Ru 1.341 0.780 7.531", "Ru 1.341 -0.781 9.657", "Ru 1.341 0.783 11.782", "Ru 1.341 -0.781 13.871", "Ru 1.341 0.672 16.039", "Ru 2.786 1.507 1.150", "Ru 2.698 3.125 3.287", "Ru 2.691 1.562 5.406", "Ru 2.693 3.122 7.531", "Ru 2.693 1.561 9.658", "Ru 2.691 3.121 11.782", "Ru 2.698 1.558 13.901", "Ru 2.786 3.176 16.039", "N 1.341 2.341 17.187"]}}, "guest_on_a_face_r2SCAN": {"face": "upper", "height_over_the_host's_outermost_atom_ang": 1.02, "neighbours_ang": "3 Ru at 1.924, 1 Ru at 3.185", "bader_charge_e": -0.9, "work_function_eV": {"upper_face": 5.34, "lower_face": 5.0}, "starts_on_the_coarser_mesh": [{"start": "one of the search's", "ended": "as the one given"}, {"start": "one of the search's", "energy_eV": 0.81, "face": "upper", "height_over_the_host's_outermost_atom_ang": 0.98, "neighbours_ang": "3 Ru at 1.925"}, {"start": "a shake of the best", "energy_eV": 0.0}], "structure": {"cell_ang": [[5.408, 0.0, 0.0], [2.704, 4.684, 0.0], [0.0, 0.0, 27.4]], "atoms_ang": ["Ru -1.353 -0.782 6.336", "Ru -1.348 0.779 8.380", "Ru -1.354 -0.782 10.519", "Ru -1.351 0.780 12.641", "Ru -1.351 -0.781 14.771", "Ru -1.343 0.776 16.898", "Ru -1.336 -0.772 19.061", "Ru -1.288 0.744 21.147", "Ru 0.001 1.563 6.336", "Ru 0.001 3.122 8.366", "Ru 0.001 1.564 10.519", "Ru 0.001 3.122 12.641", "Ru 0.001 1.561 14.771", "Ru 0.001 3.122 16.841", "Ru 0.001 1.544 19.061", "Ru 0.001 3.122 21.057", "Ru 1.355 -0.782 6.336", "Ru 1.350 0.779 8.380", "Ru 1.356 -0.782 10.519", "Ru 1.353 0.780 12.641", "Ru 1.353 -0.781 14.771", "Ru 1.345 0.776 16.898", "Ru 1.338 -0.772 19.061", "Ru 1.290 0.744 21.147", "Ru 2.705 1.561 6.334", "Ru 2.705 3.125 8.380", "Ru 2.705 1.561 10.500", "Ru 2.705 3.122 12.641", "Ru 2.705 1.561 14.771", "Ru 2.705 3.132 16.898", "Ru 2.705 1.561 18.978", "Ru 2.705 3.195 21.147", "N 2.705 1.561 22.163"]}}, "clean_slab_r2SCAN": {"work_function_eV": 4.99, "largest_move_from_the_crystal's_sites_ang": 0.09}, "rigid_opening_with_guests_r2SCAN": {"columns": ["opening_ang", "energy_J_per_m2", "traction_GPa"], "rows": ["0 | 0.0 | 0.31", "0.25 | 0.447 | 30.5", "0.45 | 1.132 | 36.6", "0.49 | 1.278 | 36.7", "0.65 | 1.853 | 35.1", "0.9 | 2.656 | 29.0", "1.4 | 3.743 | 15.2", "2.2 | 4.415 | 4.26", "apart | 4.693 | –"]}, "rigid_opening_clean_r2SCAN": {"columns": ["opening_ang", "energy_J_per_m2", "traction_GPa"], "rows": ["0 | 0.0 | 0.15", "0.25 | 0.514 | 33.9", "0.45 | 1.261 | 39.5", "0.5 | 1.456 | 39.6", "0.65 | 2.04 | 38.6", "0.9 | 2.95 | 34.0", "1.4 | 4.334 | 21.6", "2.2 | 5.421 | 7.57", "apart | 5.916 | –"]}, "run_times": ["r²SCAN relaxation of the crystal, in VASP (2 atoms): 491 s on 16 vCPUs (AMD EPYC).", "a search of cuts and their faces on the learned potential PET-MAD (8 atoms): 147 s on 16 vCPUs (AMD EPYC).", "r²SCAN relaxation of a slab, in VASP (8 atoms): 353 s on 16 vCPUs (AMD EPYC).", "r²SCAN trial of moments, in VASP (8 atoms): 485 s on 16 vCPUs (AMD EPYC).", "r²SCAN relaxation of a slab, from a shake, in VASP (8 atoms): 817 s on 16 vCPUs (AMD EPYC).", "a search of faces in a wider cell on the learned potential PET-MAD (32 atoms): 318 s on 16 vCPUs (AMD EPYC).", "r²SCAN relaxation of a slab, in VASP, 3 runs (32 to 33 atoms): 569 to 3,697 s each on 32 vCPUs (AMD EPYC).", "r²SCAN trial of moments, in VASP, 4 runs (32 to 33 atoms): 1,196 to 3,075 s each on 32 vCPUs (AMD EPYC).", "r²SCAN relaxation of a slab, from a shake, in VASP, 2 runs (32 to 33 atoms): 3,453 to 7,187 s each on 32 vCPUs (AMD EPYC).", "a search of a guest's sites on the learned potential PET-MAD (32 atoms): 61 s on 16 vCPUs (AMD EPYC).", "r²SCAN single point of the closed cell, in VASP, 3 runs (32 to 33 atoms): 388 to 1,029 s each on 32 vCPUs (AMD EPYC, Intel Xeon).", "r²SCAN single point of a slab, in VASP, 5 runs (32 to 33 atoms): 1,122 to 5,545 s each on 32 vCPUs (AMD EPYC, Intel Xeon).", "r²SCAN single point of a partly opened cut, in VASP, 14 runs (32 to 33 atoms): 675 to 1,458 s each on 32 vCPUs (AMD EPYC, Intel Xeon).", "PBEsol relaxation of the crystal, in VASP (2 atoms): 73 s on 16 vCPUs (AMD EPYC).", "PBEsol single point of the closed cell, in VASP, 2 runs (32 to 33 atoms): 603 to 696 s each on 32 vCPUs (AMD EPYC, Intel Xeon).", "PBEsol single point of a slab, in VASP, 4 runs (32 to 33 atoms): 513 to 885 s each on 32 vCPUs (AMD EPYC, Intel Xeon).", "PBEsol single point of a partly opened cut, in VASP, 2 runs (32 to 33 atoms): 483 to 635 s each on 32 vCPUs (AMD EPYC, Intel Xeon).", "RPBE relaxation of the crystal, in VASP (2 atoms): 80 s on 16 vCPUs (AMD EPYC).", "RPBE single point of the closed cell, in VASP, 2 runs (32 to 33 atoms): 545 to 591 s each on 32 vCPUs (AMD EPYC).", "RPBE single point of a slab, in VASP, 4 runs (32 to 33 atoms): 513 to 920 s each on 32 vCPUs (AMD EPYC, Intel Xeon).", "RPBE single point of a partly opened cut, in VASP, 2 runs (32 to 33 atoms): 788 to 875 s each on 32 vCPUs (AMD EPYC).", "r²SCAN+rVV10 single point of the closed cell, in VASP, 2 runs (32 to 33 atoms): 766 to 832 s each on 32 vCPUs (AMD EPYC).", "r²SCAN+rVV10 single point of a slab, in VASP, 4 runs (32 to 33 atoms): 769 to 1,510 s each on 32 vCPUs (AMD EPYC).", "r²SCAN+rVV10 single point of a partly opened cut, in VASP, 2 runs (32 to 33 atoms): 1,291 to 1,355 s each on 32 vCPUs (AMD EPYC, Intel Xeon).", "a search of a guest's sites under the faces on the learned potential PET-MAD (32 atoms): 39 s on 16 vCPUs (Intel Xeon).", "a search of a guest's sites in the crystal on the learned potential PET-MAD (32 atoms): 158 s on 16 vCPUs (AMD EPYC).", "r²SCAN relaxation of the crystal with its guest, in VASP, 2 runs (33 atoms): 1,667 to 3,194 s each on 32 vCPUs (AMD EPYC).", "r²SCAN relaxation of the crystal with its guest, from a shake, in VASP (33 atoms): 5,085 s on 32 vCPUs (AMD EPYC)."]}